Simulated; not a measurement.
{"series": "Local modes of B_Si–Cu_i in α-quartz SiO₂, by charge", "what_changes": "the charge", "about": "These values are gathered from the members' own records, and the series may have further members that aren't given here. A pair of members is compared in the methods that have both. The methods disagree on it if two put it in opposite orders, each by more than any stated margin, and it's otherwise too close to tell if one is within that margin. Signs are counted likewise. A percentage is null where the mean size is within the margin. Agreement between methods doesn't show that they're right.", "quantities": [{"quantity": "the harmonic wavenumber of the highest local vibrational mode of the defect's light atoms and their neighbours, in cm⁻¹", "methods_and_checks": ["Plane-wave PAW DFT in VASP, by finite displacements, in cells of 64 to 224 sites. Each method relaxes the defect itself, on one fixed lattice. A mode counts as local only outside the host's phonon bands, so a defect with none may still vibrate faster than one whose mode lies in a gap between them. Another method's value is for the mode that is highest in r²SCAN, though it may not be that method's own highest. It's r²SCAN's value times their ratio, which may be from a smaller cell or fewer k-points. A small v is a vacancy. For modes of heavier atoms, r²SCAN passed a check against 45 measured lines in semiconductors, with none in an oxide. It found no mode for one. Its harmonic values of the rest were 2.0% off on average and 9% at worst, and its changes between defects in one host were 8% off, with the right sign in 269 of the 270 that were over 3%. HSE06 was about 2% off, and PBEsol and RPBE 3 to 4% too low."], "members": [{"member": "0", "note": "In r²SCAN it lies in the gap between the host's phonon bands, from 861 to 1062 cm⁻¹. It's mostly a motion of the atoms about the light ones.", "r²SCAN": 1023.0, "HSE06": 1041.0, "PBEsol": 1005.0, "RPBE": 984.0}, {"member": "+1", "note": "In r²SCAN it lies 3% above the host's phonon bands, but so near them that the longest longitudinal optical waves, which the cell lacks, may reach it. The light atom with the largest share is B (38%), which is nearest to O at 1.39 Å and O at 1.41 Å.", "r²SCAN": 1267.0, "HSE06": 1287.0, "PBEsol": 1238.0, "RPBE": 1224.0}], "agreement": {"margin": 10.0, "all methods": {"on_each_member's_sign": {"agree": 2, "disagree": 0}, "on_each_pair's_order": {"agree": 1, "disagree": 0}}, "HSE06 against r²SCAN": {"on_each_member's_sign": {"agree": 2, "disagree": 0}, "on_each_pair's_order": {"agree": 1, "disagree": 0}, "mean_difference": 19.0, "mean_absolute_difference_as_percent_of_the_mean_size": 1.7, "mean_absolute_difference_in_changes_between_members_as_percent_of_their_mean_size": 0.8}, "PBEsol against r²SCAN": {"on_each_member's_sign": {"agree": 2, "disagree": 0}, "on_each_pair's_order": {"agree": 1, "disagree": 0}, "mean_difference": -23.5, "mean_absolute_difference_as_percent_of_the_mean_size": 2.1, "mean_absolute_difference_in_changes_between_members_as_percent_of_their_mean_size": 4.5}, "RPBE against r²SCAN": {"on_each_member's_sign": {"agree": 2, "disagree": 0}, "on_each_pair's_order": {"agree": 1, "disagree": 0}, "mean_difference": -41.0, "mean_absolute_difference_as_percent_of_the_mean_size": 3.6, "mean_absolute_difference_in_changes_between_members_as_percent_of_their_mean_size": 1.6}}}]}